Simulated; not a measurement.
{"material": "Pm-3m VTc(100) on P4₂/mnm TiO₂(100)", "family": "metals on semiconductors and insulators", "design": {"substrate": "TiO2", "film": "VTc", "fit": 1}, "method": "One abrupt interface between two stoichiometric slabs in vacuum, at 0 K, with the film strained to the substrate. Indices are on the axes of each space group's standard setting. Each crystal was relaxed beforehand in r²SCAN+rVV10 in VASP. The learned potential PET-MAD ranked its faces and endings, and with D3 chose the arrangement, and but for magnetic metals and some other magnets set the film's thinning and inner displacements and each slab's far face, which DFT holds as they are. r²SCAN+rVV10 in our DFT code (PAW, 480 eV, dipole correction) relaxed up to 6 Å on each side of the interface, and the same atoms of each slab alone, for up to three pairs of endings. The values are those of the pair with the highest work of separation less the cost of its two cuts, which is the potential's less what the bare slabs gain in DFT. Band edges are those of the unstrained bulk crystals in HSE06, plus any spin–orbit shift from r²SCAN in VASP, lined up by the atoms' potentials in each slab's middle, and followed to the interface along any field there.", "check_against_measurements": {"summary": "The barriers were compared with published measurements on 249 pairs, whatever face was measured and with a pair's two barriers related by its measured gap, and were 0.45 eV off for electrons and 0.53 for holes (root mean square), with the largest misses on wide gaps. Their differences between two substrates under one metal beat predicting none, though for electrons only narrowly without the gaps of over 5 eV, but those between two metals on one substrate didn't: they were 0.44 eV off against 0.38, though 70% of those measured at 0.2 eV or more had the right sign. The works were compared with those of 62 pairs, mostly from liquid drops on ceramics or glass and then raised by 28% (the median by which the solid metals' calculated surface energies exceed their liquids' measured surface tensions), and were 0.76 J/m² too high on average, most of all on nitrides, SiC and diamond, and their differences were worse than predicting none (1.04 against 0.54 J/m²). The dipole is unchecked. Where two metals' barriers were calculated to differ by 0.65 eV or more, the measured difference was typically a third of that, so a ranking of metals is the calculation's, and may not hold in real contacts. The 25 electron barriers that were calculated at 0.6 eV or less, with 1.5 eV or more for holes, were 0.5 eV too low on average. About a fifth of the library was added after this comparison: most of its magnets, ordered alloys and semimetals, every crystal of over 24 atoms, and those with Pr, Nd or a noble gas. Eleven electron barriers with those metals, seven of them Cr's, were then 0.77 eV off, or 0.43 without Cr on BN, which was 2.2 eV too low. Three more were stopped unfinished.", "properties": {"electron barrier": {"bar": "missed, with an error in a change of substrate of 0.63 eV, against a bar of 0.40 and 1.31 for predicting no change", "least_change_taken_as_resolved": "0.65 eV"}, "hole barrier": {"bar": "missed, with an error in a change of substrate of 0.80 eV, against a bar of 0.40 and 1.71 for predicting no change", "least_change_taken_as_resolved": "0.8 eV"}}, "failed": {"a barrier's change between two metals on one substrate": "an error of 0.44 eV, against a bar of 0.40 and 0.38 for predicting no change", "work of separation": "an error in a change of 1.04 J/m², against a bar of 0.45 and 0.54 for predicting no change"}}, "known_limit": "Against measurements of liquid metals on crystals with a gap, this method's works of separation did worse than predicting no change. They are those of ideal, clean faces, and can be many times the measured ones, above all on diamond, SiC and nitrides.", "warnings": ["Nothing tests how far the two crystals would react in time, or whether this interface could be grown. Other faces, endings or oxygen contents can give very different values."], "caution": "Some of these results are doubtful; see the notes after them.", "substrate": {"formula": "TiO2", "space_group": "P4_2/mnm", "lattice_lengths_A": [4.587, 4.587, 2.957], "face": "(100)", "cells_in_the_ending": 1, "outer_planes_before_relaxing": "O, Ti at 0.9 Å, O at 1.8 Å, O at 2.3 Å", "on_the_relaxed_bare_face": "each element's outermost atom lies at a depth of 0.0 Å for O and 1.0 Å for Ti", "hse06_gap_eV": 3.37, "r2scan_rvv10_gap_without_spin_orbit_coupling_eV": 2.21, "spin_orbit_coupling_included": false, "bare_ionisation_energy_eV": 8.38, "bare_electron_affinity_eV": 5.0}, "film": {"formula": "VTc", "space_group": "Pm-3m", "lattice_lengths_A": [3.003, 3.003, 3.003], "face": "(100)", "cells_in_the_ending": 1, "outer_planes_before_relaxing": "V, Tc at 1.5 Å", "on_the_relaxed_bare_face": "each element's outermost atom lies at a depth of 0.0 Å for V and 1.3 Å for Tc", "note": "The lattice lengths are the unstrained crystal's, and the bare levels the strained film's.", "bare_work_function_eV": 4.02}, "fit": "3 cells of VTc(100) on 2 of TiO₂(100), with [010] along [001], in 27.1 Å² and 72 atoms; the film is strained by +1.8% and −1.5% in the plane and +0.1% along its normal", "values": {"electron_barrier_eV": 0.48, "hole_barrier_eV": 2.89, "work_of_separation_J_per_m2": 2.74, "shortest_distance_across_A": 1.81, "interface_dipole_eV": -1.46}, "standard_errors": {"electron_barrier_eV": 0.2, "hole_barrier_eV": 0.2, "interface_dipole_eV": 0.2}, "definitions": {"electron_barrier_eV": "The substrate's conduction edge less the Fermi level.", "hole_barrier_eV": "The Fermi level less the substrate's valence edge.", "work_of_separation_J_per_m2": "The energy to part the interface into two relaxed slabs, with the film still strained.", "shortest_distance_across_A": "The shortest distance between an atom of the substrate and one of the film.", "interface_dipole_eV": "How far joining raises the film's levels against the substrate's, from where a common vacuum level puts them.", "standard_errors": "Rough allowances for tied endings, a field in a slab, charge in r²SCAN's bands or a semimetal's gap on the k-mesh. They aren't statistical, and leave out the method's own error."}, "search": ["the learned potential PET-MAD, with D3's dispersion, relaxed 32 placings of 2 pairs of endings, and has a work of separation of 3.06 J/m² for this one", "TiO₂ ends, before relaxing and in one cell of its face, in O, Ti at 0.9 Å, O at 1.8 Å, O at 2.3 Å", "VTc ends, before relaxing and in one cell of its face, in V, Tc at 1.5 Å"], "other_endings": ["in the same DFT with VTc ending in Tc, V at 1.5 Å, which ranks 0.79 J/m² behind: electron barrier 0.47 eV, hole barrier 2.90 eV, dipole −1.47 eV and work of separation 1.95 J/m², with a bare work function of 4.00 eV for VTc and Tc–O nearest across (its joined cell's furthest atom, of O, moved 0.30 Å; less sure, for charge in r²SCAN's own bands)"], "bonding": "shortest distance across 1.81 Å (V–O, the film's atom first); contacts within 1.17 times their covalent radii and 0.7 Å of both atoms' shortest: V–O 11.1 per nm² at 1.81–2.06 Å", "structure": {"cell_A": [[2.957, 0.0, 0.0], [0.0, 9.175, 0.0], [0.0, 0.0, 43.2]], "symbols": "O Ti O O Ti O O Ti O O Ti O O Ti O O Ti O O Ti O O Ti O O Ti O O Ti O O Ti O O Ti O O Ti O O Ti O O Ti O O Ti O Tc V Tc V Tc V Tc V Tc V Tc V Tc V Tc V Tc V Tc V Tc V Tc V", "substrate_atoms": 48, "positions_from_the_learned_potential_A": [[2.96, 1.71, 6.78], [1.48, 2.21, 7.75], [0.0, 3.41, 8.53], [1.48, 1.0, 9.12], [2.95, 9.14, 9.99], [1.48, 3.74, 10.89], [0.0, 1.45, 11.4], [1.48, 2.29, 12.31], [0.0, 3.19, 13.2], [1.48, 0.9, 13.7], [0.0, 0.0, 14.6], [1.48, 3.69, 15.5], [0.0, 1.4, 16.0], [1.48, 2.29, 16.89], [0.0, 3.19, 17.79], [1.48, 0.9, 18.29], [0.0, 0.0, 19.19], [1.48, 3.66, 20.11], [2.96, 1.32, 20.7], [1.48, 2.31, 21.47], [2.96, 3.24, 22.37], [1.48, 1.12, 23.19], [0.0, 9.16, 23.7], [1.48, 3.7, 24.7], [2.96, 6.3, 6.78], [1.48, 6.8, 7.75], [0.0, 8.0, 8.53], [1.48, 5.59, 9.12], [2.95, 4.55, 9.99], [1.48, 8.33, 10.89], [0.0, 6.04, 11.4], [1.48, 6.88, 12.31], [0.0, 7.78, 13.2], [1.48, 5.49, 13.7], [0.0, 4.59, 14.6], [1.48, 8.28, 15.5], [0.0, 5.98, 16.0], [1.48, 6.88, 16.89], [0.0, 7.78, 17.79], [1.48, 5.49, 18.29], [0.0, 4.59, 19.19], [1.48, 8.24, 20.06], [2.96, 5.95, 20.67], [1.47, 6.93, 21.43], [2.96, 7.93, 22.29], [1.48, 5.67, 23.07], [2.96, 4.61, 23.65], [1.48, 8.11, 24.48], [0.0, 3.65, 36.42], [1.48, 5.18, 35.14], [2.96, 3.65, 33.54], [1.48, 5.18, 32.09], [2.95, 3.64, 30.58], [1.48, 5.19, 29.14], [2.96, 3.63, 27.63], [1.48, 5.04, 26.16], [0.0, 0.6, 36.42], [1.48, 2.12, 35.14], [2.96, 0.59, 33.54], [1.48, 2.12, 32.09], [2.95, 0.59, 30.54], [1.48, 2.1, 29.1], [2.95, 0.61, 27.47], [1.48, 2.31, 26.05], [0.0, 6.71, 36.42], [1.48, 8.24, 35.14], [2.96, 6.71, 33.54], [1.48, 8.23, 32.09], [2.95, 6.71, 30.57], [1.47, 8.25, 29.13], [2.95, 6.69, 27.6], [1.48, 8.18, 26.26]], "relaxed_positions_A": [[2.96, 1.71, 6.78], [1.48, 2.21, 7.75], [0.0, 3.41, 8.53], [1.48, 1.0, 9.12], [2.95, 9.14, 9.99], [1.48, 3.74, 10.89], [0.0, 1.45, 11.4], [1.48, 2.29, 12.31], [0.0, 3.19, 13.2], [1.48, 0.9, 13.7], [0.0, 0.0, 14.6], [1.48, 3.69, 15.5], [0.0, 1.4, 16.0], [1.48, 2.29, 16.89], [0.0, 3.19, 17.79], [1.48, 0.9, 18.29], [0.0, 0.0, 19.19], [1.48, 3.67, 20.09], [2.96, 1.34, 20.66], [1.48, 2.33, 21.49], [2.96, 3.25, 22.4], [1.48, 1.1, 23.1], [-0.0, 9.14, 23.64], [1.48, 3.75, 24.75], [2.96, 6.3, 6.78], [1.48, 6.8, 7.75], [0.0, 8.0, 8.53], [1.48, 5.59, 9.12], [2.95, 4.55, 9.99], [1.48, 8.33, 10.89], [0.0, 6.04, 11.4], [1.48, 6.88, 12.31], [0.0, 7.78, 13.2], [1.48, 5.49, 13.7], [0.0, 4.59, 14.6], [1.48, 8.28, 15.5], [0.0, 5.98, 16.0], [1.48, 6.88, 16.89], [0.0, 7.78, 17.79], [1.48, 5.49, 18.29], [0.0, 4.59, 19.19], [1.48, 8.23, 20.06], [2.96, 5.93, 20.64], [1.48, 6.89, 21.43], [2.96, 7.89, 22.31], [1.48, 5.67, 23.05], [2.96, 4.62, 23.72], [1.48, 8.24, 24.56], [0.01, 3.73, 36.55], [1.48, 5.26, 35.26], [2.96, 3.73, 33.66], [1.48, 5.26, 32.22], [2.96, 3.72, 30.68], [1.48, 5.28, 29.25], [2.96, 3.74, 27.72], [1.48, 5.17, 26.25], [0.01, 0.68, 36.55], [1.48, 2.2, 35.26], [2.96, 0.67, 33.66], [1.48, 2.2, 32.22], [2.96, 0.67, 30.66], [1.48, 2.18, 29.23], [2.96, 0.7, 27.62], [1.48, 2.47, 26.24], [0.01, 6.79, 36.55], [1.48, 8.32, 35.26], [2.96, 6.79, 33.66], [1.48, 8.31, 32.22], [2.96, 6.8, 30.68], [1.48, 8.33, 29.24], [2.96, 6.79, 27.69], [1.48, 8.29, 26.37]], "largest_force_eV_per_A": 0.071}, "notes_on_the_results": {"warnings": ["The Fermi level has reached r²SCAN's own conduction band, whose carriers hold it back, so the barriers are less sure. The edges are read just behind the relaxed atoms."]}, "run_times": ["structure search with the learned potential PET-MAD and D3 (72 atoms): 120 s on 16 vCPUs (AMD EPYC).", "r²SCAN+rVV10 potentials and edges of a bulk crystal in our DFT code (6 atoms): 4 s on 16 vCPUs (AMD EPYC).", "HSE06 band edges of a bulk crystal in our DFT code (6 atoms): 6 s on 16 vCPUs (AMD EPYC).", "r²SCAN+rVV10 relaxation of a slab in our DFT code, 5 runs (24 to 72 atoms): 23 to 201 s each on 16 vCPUs (AMD EPYC).", "r²SCAN+rVV10 single point of a slab in our DFT code, 5 runs (24 to 72 atoms): 25 to 185 s each on 16 vCPUs (AMD EPYC, Intel Xeon)."]}